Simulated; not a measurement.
{"material": "Fm-3m Ag(110) on P-1 HfZrO₄(101) [baddeleyite (-101)]", "family": "metals on semiconductors and insulators", "design": {"substrate": "HfZrO4", "film": "Ag", "fit": 1}, "method": "One abrupt interface between two stoichiometric slabs in vacuum, at 0 K, with the film strained to the substrate. Indices are on the axes of each space group's standard setting. Each crystal was relaxed beforehand in r²SCAN+rVV10 in VASP. The learned potential PET-MAD ranked its faces and endings, and with D3 chose the arrangement, and but for magnetic metals and some other magnets set the film's thinning and inner displacements and each slab's far face, which DFT holds as they are. r²SCAN+rVV10 in our DFT code (PAW, 480 eV, dipole correction) relaxed up to 6 Å on each side of the interface, and the same atoms of each slab alone, for up to three pairs of endings. The values are those of the pair with the highest work of separation less the cost of its two cuts, which is the potential's less what the bare slabs gain in DFT. Band edges are those of the unstrained bulk crystals in HSE06, plus any spin–orbit shift from r²SCAN in VASP, lined up by the atoms' potentials in each slab's middle, and followed to the interface along any field there.", "check_against_measurements": {"summary": "The barriers were compared with published measurements on 249 pairs, whatever face was measured and with a pair's two barriers related by its measured gap, and were 0.45 eV off for electrons and 0.53 for holes (root mean square), with the largest misses on wide gaps. Their differences between two substrates under one metal beat predicting none, though for electrons only narrowly without the gaps of over 5 eV, but those between two metals on one substrate didn't: they were 0.44 eV off against 0.38, though 70% of those measured at 0.2 eV or more had the right sign. The works were compared with those of 62 pairs, mostly from liquid drops on ceramics or glass and then raised by 28% (the median by which the solid metals' calculated surface energies exceed their liquids' measured surface tensions), and were 0.76 J/m² too high on average, most of all on nitrides, SiC and diamond, and their differences were worse than predicting none (1.04 against 0.54 J/m²). The dipole is unchecked. Where two metals' barriers were calculated to differ by 0.65 eV or more, the measured difference was typically a third of that, so a ranking of metals is the calculation's, and may not hold in real contacts. The 25 electron barriers that were calculated at 0.6 eV or less, with 1.5 eV or more for holes, were 0.5 eV too low on average. About a fifth of the library was added after this comparison: most of its magnets, ordered alloys and semimetals, every crystal of over 24 atoms, and those with Pr, Nd or a noble gas. Eleven electron barriers with those metals, seven of them Cr's, were then 0.77 eV off, or 0.43 without Cr on BN, which was 2.2 eV too low. Three more were stopped unfinished.", "properties": {"electron barrier": {"bar": "missed, with an error in a change of substrate of 0.63 eV, against a bar of 0.40 and 1.31 for predicting no change", "least_change_taken_as_resolved": "0.65 eV"}, "hole barrier": {"bar": "missed, with an error in a change of substrate of 0.80 eV, against a bar of 0.40 and 1.71 for predicting no change", "least_change_taken_as_resolved": "0.8 eV"}}, "failed": {"a barrier's change between two metals on one substrate": "an error of 0.44 eV, against a bar of 0.40 and 0.38 for predicting no change", "work of separation": "an error in a change of 1.04 J/m², against a bar of 0.45 and 0.54 for predicting no change"}}, "known_limit": "Against measurements of liquid metals on crystals with a gap, this method's works of separation did worse than predicting no change. They are those of ideal, clean faces, and can be many times the measured ones, above all on diamond, SiC and nitrides.", "warnings": ["Under this face, HfZrO₄'s ordered cell has planes with unlike shares of Hf and Zr, where a random alloy's are alike. So its bare levels and the values belong to this ordering and ending, and needn't be the alloy's.", "HfZrO₄ is a small ordered cell, which stands for a crystal whose mixed atoms are usually disordered. Its gap and band edges may differ from a random one's by a few tenths of an eV.", "Nothing tests how far the two crystals would react in time, or whether this interface could be grown. Other faces, endings or oxygen contents can give very different values."], "caution": "Some of these results are doubtful; see the notes after them.", "substrate": {"formula": "HfZrO4", "space_group": "P-1", "lattice_lengths_A": [5.118, 5.194, 5.295], "face": "(101)", "cells_in_the_ending": 1, "outer_planes_before_relaxing": "O, HfO at 0.7 Å, HfO at 1.1 Å, O₂ at 1.9 Å (the cut goes through a plane of O₂, and leaves it partly filled, with O)", "on_the_relaxed_bare_face": "each element's outermost atom lies at a depth of 0.0 Å for O, 1.0 Å for Hf and 2.6 Å for Zr", "hse06_gap_eV": 5.37, "r2scan_rvv10_gap_without_spin_orbit_coupling_eV": 4.29, "spin_orbit_coupling_included": true, "bare_ionisation_energy_eV": 7.59, "bare_electron_affinity_eV": 2.23}, "film": {"formula": "Ag", "space_group": "Fm-3m", "lattice_lengths_A": [4.083, 4.083, 4.083], "face": "(110)", "cells_in_the_ending": 1, "outer_planes_before_relaxing": "Ag, Ag at 1.4 Å, Ag at 2.9 Å", "note": "The lattice lengths are the unstrained crystal's, and the bare levels the strained film's.", "bare_work_function_eV": 4.26}, "fit": "3 cells of Ag(110) on 1 of HfZrO₄(101), with [1-1-2] along [010], in 35.0 Å² and 84 atoms; the film is strained by +3.9% and −4.7% in the plane and +0.8% along its normal", "values": {"electron_barrier_eV": 1.63, "hole_barrier_eV": 3.74, "work_of_separation_J_per_m2": 0.83, "shortest_distance_across_A": 2.27, "interface_dipole_eV": 0.4}, "standard_errors": {"work_of_separation_J_per_m2": 0.02, "electron_barrier_eV": 0.03, "hole_barrier_eV": 0.03, "interface_dipole_eV": 0.03, "shortest_distance_across_A": 0.01}, "definitions": {"electron_barrier_eV": "The substrate's conduction edge less the Fermi level.", "hole_barrier_eV": "The Fermi level less the substrate's valence edge.", "work_of_separation_J_per_m2": "The energy to part the interface into two relaxed slabs, with the film still strained.", "shortest_distance_across_A": "The shortest distance between an atom of the substrate and one of the film.", "interface_dipole_eV": "How far joining raises the film's levels against the substrate's, from where a common vacuum level puts them.", "standard_errors": "Rough allowances for tied endings, a field in a slab, charge in r²SCAN's bands or a semimetal's gap on the k-mesh. They aren't statistical, and leave out the method's own error."}, "search": ["the learned potential PET-MAD, with D3's dispersion, relaxed 32 placings of 2 pairs of endings, and has a work of separation of 0.95 J/m² for this one", "HfZrO₄ ends, before relaxing and in one cell of its face, in O, HfO at 0.7 Å, HfO at 1.1 Å, O₂ at 1.9 Å (the cut goes through a plane of O₂, and leaves it partly filled, with O)", "HfZrO₄'s indices are on its ordered cell's axes, and its (101) is the (-101) face of its parent baddeleyite"], "other_endings": ["in the same DFT with HfZrO₄ ending in O, ZrO at 0.7 Å, ZrO at 1.1 Å, O₂ at 1.9 Å (the cut goes through a plane of O₂, and leaves it partly filled, with O), which ranks 0.05 J/m² behind: electron barrier 1.69 eV, hole barrier 3.68 eV, dipole +0.47 eV and work of separation 0.78 J/m², with a bare ionisation energy of 7.47 eV for HfZrO₄ and Ag–O nearest across (its joined cell's furthest atom, of Ag, moved 0.25 Å)", "another pair of endings ties with the first, in this ranking or in the potential's alone, so its values could have come first"], "bonding": "shortest distance across 2.27 Å (Ag–O, the film's atom first); contacts within 1.17 times their covalent radii and 0.7 Å of both atoms' shortest: Ag–O 2.9 per nm² at 2.27 Å, Ag–Hf 11.4 per nm² at 3.25–3.59 Å", "structure": {"cell_A": [[5.194, 0.0, 0.0], [0.001, 6.738, 0.0], [0.0, 0.0, 44.8]], "symbols": "O Zr O O Zr O O Hf O O Hf O O Zr O O Zr O O Hf O O Hf O O Zr O O Zr O O Hf O O Hf O O Zr O O Zr O O Hf O O Hf O O Zr O O Zr O O Hf O O Hf O Ag Ag Ag Ag Ag Ag Ag Ag Ag Ag Ag Ag Ag Ag Ag Ag Ag Ag Ag Ag Ag Ag Ag Ag", "substrate_atoms": 60, "positions_from_the_learned_potential_A": [[4.85, 0.86, 6.68], [5.08, 5.8, 7.62], [4.02, 3.84, 7.6], [1.3, 4.19, 7.82], [0.15, 2.32, 8.0], [1.01, 0.34, 8.67], [3.56, 6.02, 8.86], [2.81, 4.04, 9.3], [3.92, 2.04, 9.51], [1.41, 2.52, 9.84], [2.45, 0.57, 10.05], [1.79, 5.34, 10.58], [4.36, 4.21, 10.77], [5.02, 2.32, 11.43], [3.99, 0.32, 11.58], [1.32, 0.79, 11.83], [0.27, 5.52, 11.94], [0.92, 3.59, 12.61], [3.5, 2.49, 12.8], [2.85, 0.53, 13.41], [3.89, 5.29, 13.56], [1.4, 5.77, 13.81], [2.43, 3.79, 13.96], [1.78, 1.84, 14.57], [4.37, 0.73, 14.76], [5.01, 5.52, 15.41], [3.96, 3.54, 15.55], [1.31, 4.02, 15.79], [0.26, 2.03, 15.93], [0.9, 0.09, 16.58], [3.49, 5.72, 16.77], [2.84, 3.77, 17.38], [3.88, 1.78, 17.53], [1.38, 2.27, 17.78], [2.42, 0.28, 17.93], [1.77, 5.07, 18.54], [4.35, 3.96, 18.73], [5.0, 2.02, 19.38], [3.95, 0.03, 19.52], [1.3, 0.51, 19.76], [0.25, 5.27, 19.9], [0.89, 3.32, 20.55], [3.48, 2.21, 20.74], [2.82, 0.27, 21.35], [3.86, 5.03, 21.51], [1.36, 5.5, 21.77], [2.4, 3.5, 21.87], [1.73, 1.59, 22.52], [4.3, 0.44, 22.8], [5.0, 5.26, 23.32], [3.97, 3.3, 23.48], [1.33, 3.75, 23.79], [0.22, 1.75, 23.97], [1.01, 6.54, 24.46], [3.68, 5.43, 24.89], [2.75, 3.45, 25.24], [3.84, 1.61, 25.48], [1.38, 1.97, 25.73], [2.44, 0.04, 25.81], [1.93, 4.82, 26.51], [2.34, 0.69, 38.12], [4.94, 0.69, 36.78], [2.35, 0.69, 35.28], [4.94, 0.68, 33.84], [2.33, 0.69, 32.36], [4.93, 0.68, 30.94], [2.34, 0.7, 29.33], [4.94, 0.72, 28.0], [4.08, 2.93, 38.12], [1.48, 2.93, 36.78], [4.08, 2.93, 35.28], [1.47, 2.93, 33.84], [4.07, 2.92, 32.4], [1.48, 2.92, 30.92], [4.09, 2.9, 29.51], [1.41, 2.98, 28.09], [0.61, 5.18, 38.12], [3.21, 5.18, 36.78], [0.62, 5.18, 35.28], [3.2, 5.17, 33.84], [0.61, 5.17, 32.4], [3.19, 5.18, 30.97], [0.63, 5.22, 29.51], [3.4, 5.15, 28.2]], "relaxed_positions_A": [[4.85, 0.86, 6.68], [5.08, 5.8, 7.62], [4.02, 3.84, 7.6], [1.3, 4.19, 7.82], [0.15, 2.32, 8.0], [1.01, 0.34, 8.67], [3.56, 6.02, 8.86], [2.81, 4.04, 9.3], [3.92, 2.04, 9.51], [1.41, 2.52, 9.84], [2.45, 0.57, 10.05], [1.79, 5.34, 10.58], [4.36, 4.21, 10.77], [5.02, 2.32, 11.43], [3.99, 0.32, 11.58], [1.32, 0.79, 11.83], [0.27, 5.52, 11.94], [0.92, 3.59, 12.61], [3.5, 2.49, 12.8], [2.85, 0.53, 13.41], [3.89, 5.29, 13.56], [1.4, 5.77, 13.81], [2.43, 3.79, 13.96], [1.78, 1.84, 14.57], [4.37, 0.73, 14.76], [5.01, 5.52, 15.41], [3.96, 3.54, 15.55], [1.31, 4.02, 15.79], [0.26, 2.03, 15.93], [0.9, 0.09, 16.58], [3.49, 5.72, 16.77], [2.84, 3.77, 17.38], [3.88, 1.78, 17.53], [1.38, 2.27, 17.78], [2.42, 0.28, 17.93], [1.77, 5.07, 18.54], [4.35, 3.96, 18.73], [5.0, 2.02, 19.38], [3.95, 0.03, 19.52], [1.3, 0.51, 19.76], [0.25, 5.27, 19.9], [0.89, 3.32, 20.55], [3.48, 2.21, 20.74], [2.82, 0.27, 21.37], [3.87, 5.02, 21.5], [1.38, 5.49, 21.75], [2.41, 3.5, 21.89], [1.74, 1.59, 22.52], [4.32, 0.44, 22.76], [5.0, 5.26, 23.33], [3.97, 3.3, 23.48], [1.32, 3.75, 23.78], [0.21, 1.75, 23.99], [1.01, 6.53, 24.46], [3.65, 5.45, 24.84], [2.75, 3.46, 25.25], [3.85, 1.59, 25.46], [1.4, 1.96, 25.71], [2.43, 0.04, 25.82], [1.92, 4.82, 26.49], [2.33, 0.68, 38.13], [4.93, 0.68, 36.78], [2.34, 0.68, 35.28], [4.92, 0.67, 33.85], [2.32, 0.68, 32.39], [4.92, 0.67, 30.97], [2.29, 0.68, 29.35], [4.88, 0.68, 28.05], [4.06, 2.93, 38.13], [1.47, 2.92, 36.78], [4.07, 2.93, 35.28], [1.46, 2.92, 33.85], [4.06, 2.91, 32.42], [1.46, 2.91, 30.95], [4.03, 2.88, 29.54], [1.33, 2.95, 28.13], [0.6, 5.17, 38.13], [3.2, 5.17, 36.78], [0.61, 5.17, 35.28], [3.19, 5.16, 33.85], [0.59, 5.16, 32.42], [3.15, 5.17, 30.99], [0.59, 5.19, 29.54], [3.35, 5.12, 28.23]], "largest_force_eV_per_A": 0.022}, "notes_on_the_results": {"warnings": ["HfZrO₄'s bare levels, and so the dipole, are those of its partly filled plane, and may be far from a real surface's. So may the line-up, where the crystals hardly bond."]}, "run_times": ["structure search with the learned potential PET-MAD and D3 (84 atoms): 184 s on 16 vCPUs (AMD EPYC).", "r²SCAN+rVV10 potentials and edges of a bulk crystal in our DFT code (12 atoms): 6 s on 16 vCPUs (AMD EPYC).", "HSE06 band edges of a bulk crystal in our DFT code (12 atoms): 9 s on 16 vCPUs (AMD EPYC).", "r²SCAN+rVV10 relaxation of a slab in our DFT code, 5 runs (24 to 84 atoms): 27 to 479 s each on 16 vCPUs (AMD EPYC).", "r²SCAN+rVV10 single point of a slab in our DFT code, 5 runs (24 to 84 atoms): 37 to 257 s each on 16 vCPUs (AMD EPYC, Intel Xeon)."]}